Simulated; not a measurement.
{"formula": "SrYAg10", "space_group": "Pmmm", "property": "orbital make-up of the electronic states", "method": {"name": "r²SCAN, with Löwdin's projections of the states", "program": "our DFT code", "known_error": "In our tests on 61 crystals, our DFT code and VASP agreed within 0.05 eV on a centre and 1 point on a share nine times in ten, but another choice of orbitals often changes a share by 10 to 60% of itself, and typically moves a centre by 0.1 eV, or by 0.3 for an early metal's d and 0.7 for a metal's p."}, "notes": ["Our DFT code projects the states on free atoms' orbitals, made orthogonal by Löwdin's method, and our own script averages over energy, so counts and shares are approximate.", "A shell's centre is the mean energy of the middle 80% of its filled states, over all its element's atoms, and its marks are the means around their 10% and 90% points. Its count includes its share of the bonds, so a formally empty shell has one too.", "Energies are from the Fermi level, and states are counted down to −12 eV, or −17 for Y 4d. A shell may have gaps between its marks, so its centre is a mean and needn't be a level. Weight in a distant band can pull a mark far out, and the centre too.", "Densities of states are of both spins, and are converged to about 5%, except beside narrow peaks and in dips. Those at the Fermi level are averaged over about 0.1 eV, so beside a steep edge they take in its tail.", "The empty d shell of Sr is projected on for the shares, and not for the counts.", "The d shells of Sr and Y are wide enough to take in part of the neighbours' states, so their weight in the filled states and at the Fermi level can be too high."], "caution": "Some of these results are doubtful; see the notes after them.", "structure": {"cell": {"a": 4.633, "b": 5.601, "c": 9.68}, "sites": [["Sr", "1a", 0, 0, 0], ["Y", "1g", 0, 0.5, 0.5], ["Ag", "1d", 0.5, 0, 0.5], ["Ag", "1f", 0.5, 0.5, 0], ["Ag", "2q", 0, 0, 0.3398], ["Ag", "2r", 0, 0.5, 0.176], ["Ag", "4v", 0.5, 0.2539, 0.2562]], "relaxed_in": "r²SCAN", "starting_structure": "a guess, made by putting other elements into a known structure and scaling its cell"}, "values": {"filled_shells": {"Y 4d": {"electrons_per_atom": 2.0, "centre_eV": -2.21, "lower_mark_eV": -5.7, "upper_mark_eV": -0.1}, "Ag 4d": {"electrons_per_atom": 9.9, "centre_eV": -4.93, "lower_mark_eV": -6.2, "upper_mark_eV": -3.7}}, "states_at_the_fermi_level_per_eV_per_atom": 0.51, "mean_states_per_eV_per_atom_in_ranges_from_the_fermi_level": {"−1.5 to 0 eV": 0.31, "−0.3 to 0 eV": 0.43, "0 to 0.3 eV": 0.46, "0 to 1.5 eV": 0.49}, "shares_at_the_fermi_level_percent": {"Y 4d": 26, "Sr 4d": 12, "Ag 4d": 11, "the rest": 51}, "states_at_the_fermi_level_per_eV_per_atom_of_its_element": {"Sr 4d": 0.72, "Y 4d": 1.59, "Ag 4d": 0.065}}, "ground_state": {"method": "r²SCAN", "program": "our DFT code", "energy_above_hull_meV_per_atom": 47, "magnetic_order": "none"}, "notes_on_the_results": {"notes": ["Within 1.5 eV of the Fermi level the density of states, per eV and atom and averaged over about 0.1 eV, is highest (0.62) at +0.75 eV. Within 1.5 eV of the Fermi level it is lowest (0.24) at the lower end of that range.", "The rest of the states lies in shells that aren't named, such as most elements' outer s, or in no orbital, as between the atoms. At the Fermi level it is so large that the named shells are a poor description. Most metals' empty p shells aren't projected on, so their neighbours' counts and shares take in part of that weight."]}, "run_times": {"this_property": ["Our DFT code, r²SCAN single point with density of states, 2 runs (12 atoms, 224 k-points, 1,176-point k-mesh for the density of states): 79 to 83 s each on 16 vCPUs (Intel Xeon).", "Of these, the runs added for the analysis of the shells (methods run: r²SCAN) used 21 vCPU-minutes.", "Of these, the runs added for the analysis of the Fermi level (methods run: r²SCAN) used 22 vCPU-minutes.", "A calculation may also rest on runs that weren't added for it."]}}